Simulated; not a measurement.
{"series": "Paramagnetic pairs with Bi on a site of Si in silicon, at the charge -1", "what_changes": "its partner (a small v is a vacancy)", "about": "These values are gathered from the members' own records, and the series may have further members that aren't given here. A pair of members is compared in the methods that have both. The methods disagree on it if two put it in opposite orders, each by more than any stated margin, and it's otherwise too close to tell if one is within that margin. Signs are counted likewise. A percentage is null where the mean size is within the margin. Agreement between methods doesn't show that they're right.", "quantities": [{"quantity": "the principal hyperfine coupling of ²⁹Si, for the shell and along the axis where it's largest in HSE06, in MHz", "methods_and_checks": ["These are calculated by DFT in VASP, in HSE06, a dielectric-dependent PBE0, r²SCAN and PBEsol, all at HSE06's static structure, with no spin–orbit coupling. Even in the hybrids, a small isotropic part can be off by tens of per cent or more for that reason, as each record's tests on radicals show. Each cell has one k-point. For the same spin density a coupling goes as 1/S. Against measured couplings, HSE06's median error in size was 7% for nuclei other than transition-metal guests' own, which passed our check, and 39% for those, which missed it: d³ and d⁵ ions were too small, and the d⁷ and d⁸ ions of Co, Ni and Cu too large."], "members": [{"member": "Au_Si, S = 1/2", "HSE06": -221.0, "DD-PBE0": -192.0, "r²SCAN": -215.0, "PBEsol": -156.0}, {"member": "v_Si, S = 1", "note": "another state is close", "HSE06": -205.0, "DD-PBE0": -183.0, "r²SCAN": -204.0, "PBEsol": -166.0}], "agreement": {"margin": 1.0, "all methods": {"on_each_member's_sign": {"agree": 2, "disagree": 0}, "on_each_pair's_order": {"agree": 0, "disagree": 1}}, "DD-PBE0 against HSE06": {"on_each_member's_sign": {"agree": 2, "disagree": 0}, "on_each_pair's_order": {"agree": 1, "disagree": 0}, "mean_difference": 25.5, "mean_absolute_difference_as_percent_of_the_mean_size": 12.0, "mean_absolute_difference_in_changes_between_members_as_percent_of_their_mean_size": 43.8}, "r²SCAN against HSE06": {"on_each_member's_sign": {"agree": 2, "disagree": 0}, "on_each_pair's_order": {"agree": 1, "disagree": 0}, "mean_difference": 3.5, "mean_absolute_difference_as_percent_of_the_mean_size": 1.6, "mean_absolute_difference_in_changes_between_members_as_percent_of_their_mean_size": 31.2}, "PBEsol against HSE06": {"on_each_member's_sign": {"agree": 2, "disagree": 0}, "on_each_pair's_order": {"agree": 0, "disagree": 1}, "mean_difference": 52.0, "mean_absolute_difference_as_percent_of_the_mean_size": 24.4, "mean_absolute_difference_in_changes_between_members_as_percent_of_their_mean_size": 162.5}}}]}